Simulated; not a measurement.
{"material": "I4/mmm ZrH₂(112) on Ima2 Ca₂Al₂O₅(110)", "family": "metals on semiconductors and insulators", "design": {"substrate": "Ca2Al2O5", "film": "ZrH2", "fit": 1}, "method": "One abrupt interface between two stoichiometric slabs in vacuum, at 0 K, with the film strained to the substrate. Indices are on the axes of each space group's standard setting. Each crystal was relaxed beforehand in r²SCAN+rVV10 in VASP. The learned potential PET-MAD ranked its faces and endings, and with D3 chose the arrangement, and but for magnetic metals and some other magnets set the film's thinning and inner displacements and each slab's far face, which DFT holds as they are. r²SCAN+rVV10 in our DFT code (PAW, 480 eV, dipole correction) relaxed up to 6 Å on each side of the interface, and the same atoms of each slab alone, for up to three pairs of endings. The values are those of the pair with the highest work of separation less the cost of its two cuts, which is the potential's less what the bare slabs gain in DFT. Band edges are those of the unstrained bulk crystals in HSE06, plus any spin–orbit shift from r²SCAN in VASP, lined up by the atoms' potentials in each slab's middle, and followed to the interface along any field there.", "check_against_measurements": {"summary": "The barriers were compared with published measurements on 249 pairs, whatever face was measured and with a pair's two barriers related by its measured gap, and were 0.45 eV off for electrons and 0.53 for holes (root mean square), with the largest misses on wide gaps. Their differences between two substrates under one metal beat predicting none, though for electrons only narrowly without the gaps of over 5 eV, but those between two metals on one substrate didn't: they were 0.44 eV off against 0.38, though 70% of those measured at 0.2 eV or more had the right sign. The works were compared with those of 62 pairs, mostly from liquid drops on ceramics or glass and then raised by 28% (the median by which the solid metals' calculated surface energies exceed their liquids' measured surface tensions), and were 0.76 J/m² too high on average, most of all on nitrides, SiC and diamond, and their differences were worse than predicting none (1.04 against 0.54 J/m²). The dipole is unchecked. Where two metals' barriers were calculated to differ by 0.65 eV or more, the measured difference was typically a third of that, so a ranking of metals is the calculation's, and may not hold in real contacts. The 25 electron barriers that were calculated at 0.6 eV or less, with 1.5 eV or more for holes, were 0.5 eV too low on average. About a fifth of the library was added after this comparison: most of its magnets, ordered alloys and semimetals, every crystal of over 24 atoms, and those with Pr, Nd or a noble gas. Eleven electron barriers with those metals, seven of them Cr's, were then 0.77 eV off, or 0.43 without Cr on BN, which was 2.2 eV too low. Three more were stopped unfinished.", "properties": {"electron barrier": {"bar": "missed, with an error in a change of substrate of 0.63 eV, against a bar of 0.40 and 1.31 for predicting no change", "least_change_taken_as_resolved": "0.65 eV"}, "hole barrier": {"bar": "missed, with an error in a change of substrate of 0.80 eV, against a bar of 0.40 and 1.71 for predicting no change", "least_change_taken_as_resolved": "0.8 eV"}}, "failed": {"a barrier's change between two metals on one substrate": "an error of 0.44 eV, against a bar of 0.40 and 0.38 for predicting no change", "work of separation": "an error in a change of 1.04 J/m², against a bar of 0.45 and 0.54 for predicting no change"}}, "known_limit": "Against measurements of liquid metals on crystals with a gap, this method's works of separation did worse than predicting no change. They are those of ideal, clean faces, and can be many times the measured ones, above all on diamond, SiC and nitrides. Our DFT code often warns that a k-mesh, which is shifted off Γ, lacks the crystal's symmetry. For 107 bulk crystals with that warning, the HSE06 gaps were within 0.1 eV of VASP's. Its effect on the slabs is untested.", "warnings": ["Nothing tests how far the two crystals would react in time, or whether this interface could be grown. Other faces, endings or oxygen contents can give very different values."], "caution": "Some of these results are doubtful; see the notes after them.", "substrate": {"formula": "Ca2Al2O5", "space_group": "Ima2", "lattice_lengths_A": [14.377, 5.391, 5.214], "face": "(110)", "cells_in_the_ending": 2, "outer_planes_before_relaxing": "Al, Ca₂O₂ at 0.4 Å, O₆ at 1.4 Å, Ca₂Al₂ at 1.7 Å", "on_the_relaxed_bare_face": "each element's outermost atom lies at a depth of 0.0 Å for O, 0.2 Å for Ca and 0.5 Å for Al", "hse06_gap_eV": 5.29, "r2scan_rvv10_gap_without_spin_orbit_coupling_eV": 4.25, "spin_orbit_coupling_included": false, "bare_ionisation_energy_eV": 4.97, "bare_electron_affinity_eV": -0.32}, "film": {"formula": "ZrH2", "space_group": "I4/mmm", "lattice_lengths_A": [3.508, 3.508, 4.443], "face": "(112)", "cells_in_the_ending": 1, "outer_planes_before_relaxing": "ZrH₂, ZrH₂ at 1.7 Å", "on_the_relaxed_bare_face": "each element's outermost atom lies at a depth of 0.0 Å for H and 0.3 Å for Zr", "note": "The lattice lengths are the unstrained crystal's, and the bare levels the strained film's.", "bare_work_function_eV": 3.09}, "fit": "5 cells of ZrH₂(112) on 2 of Ca₂Al₂O₅(110), with [20-1] along [1-1-1], in 80.1 Å² and 249 atoms; the film is strained by −0.3% and −2.7% in the plane and +1.4% along its normal", "values": {"electron_barrier_eV": 1.37, "hole_barrier_eV": 3.91, "work_of_separation_J_per_m2": 1.83, "shortest_distance_across_A": 2.08, "interface_dipole_eV": 2.04}, "standard_errors": {"electron_barrier_eV": 0.06, "hole_barrier_eV": 0.06, "interface_dipole_eV": 0.06}, "definitions": {"electron_barrier_eV": "The substrate's conduction edge less the Fermi level.", "hole_barrier_eV": "The Fermi level less the substrate's valence edge.", "work_of_separation_J_per_m2": "The energy to part the interface into two relaxed slabs, with the film still strained.", "shortest_distance_across_A": "The shortest distance between an atom of the substrate and one of the film.", "interface_dipole_eV": "How far joining raises the film's levels against the substrate's, from where a common vacuum level puts them.", "standard_errors": "Rough allowances for tied endings, a field in a slab, charge in r²SCAN's bands or a semimetal's gap on the k-mesh. They aren't statistical, and leave out the method's own error."}, "search": ["the learned potential PET-MAD, with D3's dispersion, relaxed 32 placings, and has a work of separation of 1.90 J/m² for this one", "Ca₂Al₂O₅(110) is made neutral by a partly filled outer plane, and ends, before relaxing and in 2 cells of its face, in Al, Ca₂O₂ at 0.4 Å, O₆ at 1.4 Å, Ca₂Al₂ at 1.7 Å", "ZrH₂ ends, before relaxing and in one cell of its face, in ZrH₂, ZrH₂ at 1.7 Å"], "other_endings": [], "bonding": "shortest distance across 2.08 Å (Zr–O, the film's atom first); contacts within 1.17 times their covalent radii and 0.7 Å of both atoms' shortest: Zr–O 5.0 per nm² at 2.08–2.20 Å, H–Ca 1.2 per nm² at 2.29 Å, Zr–Al 1.2 per nm² at 2.71 Å", "structure": {"cell_A": [[-2.607, 7.677, 0.0], [-10.428, 0.0, 0.0], [0.0, 0.0, 46.08]], "symbols": "Al Ca Ca O O O O O O O O Al Al Ca Ca O O Al Al O O Ca Ca Al Al O O O O O O O O Ca Ca Al Al Ca Ca O O O O O O O O Al Al Ca Ca O O Al Al O O Ca Ca Al Al O O O O O O O O Ca Ca Al Al Ca Ca O O O O O O O O Al Al Ca Ca O O Al Al O O Ca Ca Al Al O O O O O O O O Ca Ca Al Al Ca Ca O O O O O O O O Al Al Ca Ca O O Al Al O O Ca Ca Al Al O O O O O O O O Ca Ca Al Zr H H Zr H H Zr H H Zr H H Zr H H Zr H H Zr H H Zr H H Zr H H Zr H H Zr H H Zr H H Zr H H Zr H H Zr H H Zr H H Zr H H Zr H H Zr H H Zr H H Zr H H Zr H H Zr H H Zr H H Zr H H Zr H H Zr H H Zr H H Zr H H Zr H H Zr H H Zr H H Zr H H Zr H H Zr H H", "substrate_atoms": 144, "positions_from_the_learned_potential_A": [[-10.34, 0.57, 7.63], [-7.09, 1.22, 7.39], [-3.1, 1.31, 7.51], [-10.39, 2.18, 7.12], [-5.08, 2.27, 7.22], [-3.83, 7.47, 8.33], [-9.04, 7.23, 8.45], [-11.59, 7.49, 8.24], [-6.42, 7.33, 8.56], [-10.54, 4.96, 8.55], [-4.97, 4.98, 8.62], [-10.73, 3.26, 8.52], [-5.37, 3.31, 8.58], [-7.73, 5.46, 8.75], [-2.57, 5.31, 8.91], [-7.15, 3.1, 8.84], [-2.06, 3.0, 8.82], [-5.14, 6.6, 9.53], [-10.36, 6.59, 9.46], [-9.81, 2.61, 9.9], [-4.55, 2.6, 10.02], [-10.42, 0.45, 10.47], [-5.24, 0.39, 10.23], [-8.03, 2.54, 10.3], [-2.8, 2.52, 10.39], [-7.71, 0.86, 10.58], [-2.33, 0.9, 10.72], [-6.45, 6.0, 10.78], [-11.7, 6.12, 10.69], [-9.09, 5.99, 10.75], [-3.83, 6.1, 10.76], [-7.75, 3.7, 11.59], [-2.48, 3.79, 11.55], [-10.39, 4.21, 11.59], [-5.19, 4.2, 11.62], [-2.55, 5.69, 12.07], [-7.77, 5.64, 12.03], [-10.37, 7.19, 12.44], [-5.24, 7.18, 12.49], [-12.86, 7.64, 12.58], [-7.7, 7.68, 12.5], [-3.87, 5.35, 13.35], [-9.08, 5.35, 13.35], [-11.69, 5.34, 13.38], [-6.47, 5.34, 13.38], [-10.3, 2.94, 13.59], [-5.09, 2.94, 13.59], [-10.63, 1.23, 13.69], [-5.42, 1.23, 13.69], [-7.81, 3.33, 13.91], [-2.59, 3.33, 13.91], [-7.18, 1.11, 14.0], [-1.96, 1.11, 14.0], [-5.16, 4.73, 14.58], [-10.38, 4.73, 14.58], [-9.78, 0.68, 15.15], [-4.57, 0.68, 15.15], [-2.59, 6.13, 15.24], [-7.81, 6.13, 15.24], [-8.03, 0.56, 15.46], [-2.81, 0.56, 15.46], [-10.3, 6.53, 15.56], [-5.09, 6.53, 15.56], [-6.47, 4.13, 15.77], [-11.69, 4.13, 15.77], [-9.08, 4.12, 15.8], [-3.87, 4.12, 15.8], [-7.69, 1.78, 16.66], [-2.48, 1.78, 16.66], [-10.41, 2.3, 16.68], [-5.2, 2.3, 16.68], [-2.56, 3.79, 17.1], [-7.77, 3.79, 17.1], [-10.41, 5.28, 17.52], [-5.2, 5.28, 17.52], [-2.48, 5.79, 17.53], [-7.69, 5.79, 17.53], [-3.87, 3.45, 18.4], [-9.08, 3.45, 18.4], [-1.26, 3.44, 18.42], [-6.47, 3.44, 18.42], [-10.3, 1.04, 18.63], [-5.09, 1.04, 18.63], [-2.81, 7.01, 18.74], [-8.03, 7.01, 18.74], [-7.81, 1.44, 18.96], [-2.59, 1.44, 18.96], [-9.78, 6.89, 19.05], [-4.57, 6.89, 19.05], [-5.16, 2.84, 19.62], [-10.38, 2.84, 19.62], [-12.39, 6.46, 20.2], [-7.18, 6.46, 20.2], [-2.59, 4.24, 20.28], [-7.81, 4.24, 20.28], [-10.63, 6.35, 20.51], [-5.42, 6.35, 20.51], [-10.3, 4.63, 20.61], [-5.09, 4.63, 20.61], [-6.47, 2.23, 20.82], [-1.26, 2.23, 20.82], [-9.08, 2.22, 20.85], [-3.87, 2.22, 20.85], [-10.33, 7.6, 21.67], [-5.02, 7.57, 21.71], [-10.44, 0.38, 21.78], [-5.21, 0.43, 21.56], [-2.57, 1.92, 22.17], [-7.79, 1.9, 22.16], [-10.39, 3.37, 22.53], [-5.24, 3.34, 22.54], [-2.47, 3.82, 22.54], [-7.71, 3.8, 22.68], [-3.92, 1.58, 23.39], [-9.12, 1.51, 23.44], [-1.27, 1.56, 23.71], [-6.47, 1.48, 23.5], [-2.62, 6.61, 23.79], [-7.55, 6.69, 23.34], [-2.83, 4.89, 23.84], [-8.04, 5.1, 23.83], [-10.61, 7.19, 23.83], [-5.05, 7.14, 23.94], [-9.84, 5.06, 24.03], [-4.56, 4.71, 24.26], [-5.13, 0.52, 24.37], [-10.3, 1.32, 24.93], [-1.95, 4.33, 25.26], [-7.17, 4.72, 25.35], [-2.88, 2.19, 25.61], [-7.59, 2.33, 25.43], [-10.62, 4.38, 25.46], [-5.46, 4.49, 25.76], [-9.8, 2.89, 25.62], [-5.41, 2.9, 26.49], [-8.97, 7.51, 25.53], [-1.01, 0.94, 26.44], [-8.95, 0.29, 25.83], [-3.81, 0.26, 25.54], [-10.6, 5.51, 26.79], [-4.85, 5.77, 26.79], [-2.59, 6.34, 26.5], [-7.23, 6.6, 26.96], [-10.19, 7.29, 26.77], [-5.91, 2.35, 38.58], [-7.57, 1.22, 38.95], [-9.96, 1.98, 38.96], [-8.75, 1.67, 37.22], [-9.38, 3.59, 37.09], [-7.06, 2.81, 37.1], [-5.84, 2.56, 35.43], [-7.58, 1.43, 35.47], [-9.84, 2.15, 35.47], [-8.67, 1.92, 33.79], [-9.34, 3.86, 33.79], [-6.95, 3.06, 33.79], [-5.76, 2.75, 32.04], [-7.52, 1.7, 32.1], [-9.79, 2.41, 32.08], [-8.67, 2.21, 30.33], [-9.29, 4.14, 30.41], [-6.88, 3.25, 30.31], [-5.66, 2.87, 28.64], [-7.47, 1.85, 28.57], [-9.78, 2.67, 28.61], [-10.6, 3.89, 38.58], [-1.83, 2.75, 38.95], [-4.23, 3.51, 38.96], [-3.01, 3.21, 37.22], [-3.65, 5.13, 37.09], [-11.76, 4.35, 37.1], [-10.53, 4.09, 35.43], [-1.84, 2.96, 35.47], [-4.1, 3.69, 35.47], [-2.93, 3.46, 33.79], [-3.61, 5.39, 33.79], [-11.64, 4.59, 33.79], [-10.46, 4.36, 32.12], [-1.75, 3.2, 32.05], [-4.01, 3.89, 32.03], [-2.8, 3.6, 30.26], [-3.51, 5.52, 30.48], [-11.59, 4.83, 30.41], [-10.41, 4.65, 28.81], [-1.6, 3.34, 28.45], [-3.93, 4.01, 28.6], [-4.86, 5.42, 38.58], [-6.53, 4.29, 38.95], [-8.92, 5.05, 38.96], [-7.7, 4.74, 37.22], [-8.34, 6.66, 37.09], [-6.02, 5.88, 37.1], [-4.8, 5.63, 35.43], [-6.53, 4.5, 35.47], [-8.8, 5.22, 35.47], [-7.62, 4.99, 33.79], [-8.3, 6.93, 33.79], [-5.91, 6.13, 33.79], [-4.71, 5.82, 32.15], [-6.44, 4.69, 32.09], [-8.73, 5.48, 32.11], [-7.54, 5.18, 30.39], [-8.09, 7.1, 30.63], [-5.83, 6.29, 30.48], [-4.7, 5.87, 28.91], [-6.44, 4.82, 28.65], [-8.74, 5.87, 28.78], [-9.56, 6.96, 38.58], [-11.22, 5.82, 38.95], [-3.18, 6.58, 38.96], [-12.4, 6.28, 37.22], [-10.43, 0.52, 37.09], [-10.71, 7.42, 37.1], [-9.49, 7.16, 35.43], [-11.23, 6.03, 35.47], [-3.06, 6.76, 35.47], [-12.32, 6.53, 33.79], [-10.38, 0.78, 33.79], [-10.6, 7.67, 33.79], [-9.41, 7.43, 32.2], [-11.16, 6.29, 32.1], [-3.03, 6.99, 32.1], [-12.32, 6.77, 30.38], [-10.38, 1.03, 30.29], [-8.11, 0.29, 30.66], [-6.74, 0.12, 29.3], [-10.97, 6.64, 28.85], [-3.01, 7.04, 28.64], [-1.21, 0.82, 38.58], [-5.48, 7.36, 38.95], [-5.27, 0.44, 38.96], [-4.05, 0.14, 37.22], [-4.69, 2.06, 37.09], [-2.37, 1.28, 37.1], [-1.15, 1.02, 35.43], [-5.49, 7.57, 35.47], [-5.15, 0.62, 35.47], [-3.97, 0.39, 33.79], [-4.65, 2.32, 33.79], [-2.26, 1.52, 33.79], [-1.08, 1.27, 32.08], [-2.78, 0.1, 32.09], [-5.03, 0.85, 32.09], [-3.81, 0.57, 30.34], [-4.52, 2.49, 30.31], [-2.1, 1.69, 30.24], [-0.97, 1.36, 28.47], [-2.72, 0.14, 28.62], [-5.0, 0.87, 28.57]], "relaxed_positions_A": [[-10.34, 0.57, 7.63], [-7.09, 1.22, 7.39], [-3.1, 1.31, 7.51], [-10.39, 2.18, 7.12], [-5.08, 2.27, 7.22], [-3.83, 7.47, 8.33], [-9.04, 7.23, 8.45], [-11.59, 7.49, 8.24], [-6.42, 7.33, 8.56], [-10.54, 4.96, 8.55], [-4.97, 4.98, 8.62], [-10.73, 3.26, 8.52], [-5.37, 3.31, 8.58], [-7.73, 5.46, 8.75], [-2.57, 5.31, 8.91], [-7.15, 3.1, 8.84], [-2.06, 3.0, 8.82], [-5.14, 6.6, 9.53], [-10.36, 6.59, 9.46], [-9.81, 2.61, 9.9], [-4.55, 2.6, 10.02], [-10.42, 0.45, 10.47], [-5.24, 0.39, 10.23], [-8.03, 2.54, 10.3], [-2.8, 2.52, 10.39], [-7.71, 0.86, 10.58], [-2.33, 0.9, 10.72], [-6.45, 6.0, 10.78], [-11.7, 6.12, 10.69], [-9.09, 5.99, 10.75], [-3.83, 6.1, 10.76], [-7.75, 3.7, 11.59], [-2.48, 3.79, 11.55], [-10.39, 4.21, 11.59], [-5.19, 4.2, 11.62], [-2.55, 5.69, 12.07], [-7.77, 5.64, 12.03], [-10.37, 7.19, 12.44], [-5.24, 7.18, 12.49], [-12.86, 7.64, 12.58], [-7.7, 7.68, 12.5], [-3.87, 5.35, 13.35], [-9.08, 5.35, 13.35], [-11.69, 5.34, 13.38], [-6.47, 5.34, 13.38], [-10.3, 2.94, 13.59], [-5.09, 2.94, 13.59], [-10.63, 1.23, 13.69], [-5.42, 1.23, 13.69], [-7.81, 3.33, 13.91], [-2.59, 3.33, 13.91], [-7.18, 1.11, 14.0], [-1.96, 1.11, 14.0], [-5.16, 4.73, 14.58], [-10.38, 4.73, 14.58], [-9.78, 0.68, 15.15], [-4.57, 0.68, 15.15], [-2.59, 6.13, 15.24], [-7.81, 6.13, 15.24], [-8.03, 0.56, 15.46], [-2.81, 0.56, 15.46], [-10.3, 6.53, 15.56], [-5.09, 6.53, 15.56], [-6.47, 4.13, 15.77], [-11.69, 4.13, 15.77], [-9.08, 4.12, 15.8], [-3.87, 4.12, 15.8], [-7.69, 1.78, 16.66], [-2.48, 1.78, 16.66], [-10.41, 2.3, 16.68], [-5.2, 2.3, 16.68], [-2.56, 3.79, 17.1], [-7.77, 3.79, 17.1], [-10.41, 5.28, 17.52], [-5.2, 5.28, 17.52], [-2.48, 5.79, 17.53], [-7.69, 5.79, 17.53], [-3.87, 3.45, 18.4], [-9.08, 3.45, 18.4], [-1.26, 3.44, 18.42], [-6.47, 3.44, 18.42], [-10.3, 1.04, 18.63], [-5.09, 1.04, 18.63], [-2.81, 7.01, 18.74], [-8.03, 7.01, 18.74], [-7.81, 1.44, 18.96], [-2.59, 1.44, 18.96], [-9.78, 6.89, 19.05], [-4.57, 6.89, 19.05], [-5.16, 2.84, 19.62], [-10.38, 2.84, 19.62], [-12.39, 6.46, 20.2], [-7.18, 6.46, 20.2], [-2.59, 4.24, 20.28], [-7.81, 4.24, 20.28], [-10.63, 6.35, 20.51], [-5.42, 6.35, 20.51], [-10.3, 4.63, 20.61], [-5.09, 4.63, 20.61], [-6.47, 2.23, 20.82], [-1.26, 2.23, 20.82], [-9.08, 2.22, 20.85], [-3.87, 2.22, 20.85], [-10.32, 7.6, 21.67], [-5.02, 7.57, 21.71], [-10.44, 0.37, 21.81], [-5.21, 0.44, 21.57], [-2.57, 1.92, 22.19], [-7.79, 1.9, 22.17], [-10.39, 3.37, 22.53], [-5.24, 3.34, 22.55], [-2.47, 3.83, 22.53], [-7.71, 3.81, 22.66], [-3.93, 1.58, 23.38], [-9.13, 1.51, 23.43], [-1.28, 1.55, 23.7], [-6.48, 1.49, 23.51], [-2.61, 6.61, 23.78], [-7.56, 6.69, 23.33], [-2.84, 4.89, 23.84], [-8.05, 5.09, 23.83], [-10.61, 7.19, 23.83], [-5.05, 7.14, 23.95], [-9.84, 5.05, 24.02], [-4.57, 4.72, 24.25], [-5.14, 0.52, 24.37], [-10.31, 1.32, 24.94], [-1.97, 4.32, 25.26], [-7.18, 4.72, 25.35], [-2.88, 2.18, 25.67], [-7.6, 2.33, 25.47], [-10.63, 4.37, 25.45], [-5.46, 4.5, 25.75], [-9.81, 2.89, 25.63], [-5.42, 2.92, 26.5], [-8.98, 7.49, 25.52], [-1.01, 0.93, 26.45], [-8.96, 0.28, 25.82], [-3.81, 0.26, 25.54], [-10.6, 5.49, 26.78], [-4.85, 5.77, 26.79], [-2.6, 6.33, 26.5], [-7.26, 6.61, 26.96], [-10.2, 7.28, 26.76], [-5.87, 2.4, 38.58], [-7.54, 1.26, 38.96], [-9.93, 2.02, 38.96], [-8.71, 1.72, 37.22], [-9.35, 3.64, 37.1], [-7.03, 2.86, 37.1], [-5.81, 2.6, 35.43], [-7.54, 1.47, 35.47], [-9.8, 2.2, 35.47], [-8.63, 1.97, 33.79], [-9.31, 3.9, 33.79], [-6.91, 3.1, 33.79], [-5.74, 2.79, 32.04], [-7.51, 1.74, 32.09], [-9.76, 2.44, 32.09], [-8.66, 2.22, 30.31], [-9.28, 4.14, 30.4], [-6.87, 3.25, 30.32], [-5.67, 2.85, 28.62], [-7.48, 1.83, 28.59], [-9.8, 2.65, 28.63], [-10.56, 3.93, 38.58], [-1.8, 2.8, 38.96], [-4.19, 3.56, 38.96], [-2.98, 3.25, 37.22], [-3.62, 5.17, 37.1], [-11.72, 4.39, 37.1], [-10.5, 4.14, 35.43], [-1.81, 3.01, 35.47], [-4.07, 3.73, 35.47], [-2.9, 3.5, 33.79], [-3.57, 5.44, 33.79], [-11.61, 4.64, 33.79], [-10.44, 4.4, 32.12], [-1.74, 3.24, 32.06], [-3.98, 3.91, 32.05], [-2.81, 3.62, 30.24], [-3.51, 5.53, 30.47], [-11.58, 4.83, 30.42], [-10.41, 4.64, 28.8], [-1.61, 3.34, 28.48], [-3.97, 3.99, 28.63], [-4.83, 5.47, 38.58], [-6.49, 4.33, 38.96], [-8.89, 5.09, 38.96], [-7.67, 4.79, 37.22], [-8.31, 6.71, 37.1], [-5.99, 5.93, 37.1], [-4.76, 5.67, 35.43], [-6.5, 4.54, 35.47], [-8.76, 5.27, 35.47], [-7.59, 5.04, 33.79], [-8.26, 6.97, 33.79], [-5.87, 6.18, 33.79], [-4.69, 5.87, 32.14], [-6.43, 4.74, 32.09], [-8.69, 5.51, 32.11], [-7.53, 5.19, 30.36], [-8.06, 7.1, 30.64], [-5.82, 6.29, 30.49], [-4.71, 5.86, 28.87], [-6.45, 4.8, 28.63], [-8.73, 5.85, 28.77], [-9.52, 7.0, 38.58], [-11.19, 5.87, 38.96], [-3.15, 6.63, 38.96], [-12.36, 6.32, 37.22], [-10.39, 0.57, 37.1], [-10.68, 7.46, 37.1], [-9.46, 7.21, 35.43], [-11.19, 6.08, 35.47], [-3.03, 6.8, 35.47], [-12.28, 6.57, 33.79], [-10.35, 0.83, 33.79], [-10.56, 7.71, 33.79], [-9.38, 7.48, 32.21], [-11.14, 6.33, 32.1], [-2.98, 7.03, 32.11], [-12.3, 6.77, 30.36], [-10.37, 1.02, 30.32], [-8.13, 0.31, 30.66], [-6.76, 0.08, 29.3], [-10.99, 6.63, 28.83], [-3.0, 7.04, 28.64], [-1.18, 0.86, 38.58], [-5.45, 7.4, 38.96], [-5.24, 0.49, 38.96], [-4.02, 0.18, 37.22], [-4.66, 2.1, 37.1], [-2.34, 1.32, 37.1], [-1.11, 1.07, 35.43], [-5.46, 7.61, 35.47], [-5.11, 0.66, 35.47], [-3.94, 0.43, 33.79], [-4.61, 2.37, 33.79], [-2.22, 1.57, 33.79], [-1.05, 1.3, 32.08], [-2.76, 0.14, 32.09], [-4.99, 0.88, 32.09], [-3.81, 0.57, 30.3], [-4.54, 2.49, 30.32], [-2.1, 1.7, 30.28], [-0.98, 1.34, 28.5], [-2.72, 0.14, 28.62], [-5.0, 0.87, 28.61]], "largest_force_eV_per_A": 0.018}, "notes_on_the_results": {"warnings": ["The slab of Ca₂Al₂O₅ carries a field, by which its levels are put 0.41 eV lower at the interface than in its middle. The values are less sure for that.", "Ca₂Al₂O₅'s bare levels, and so the dipole, are those of its partly filled plane, and may be far from a real surface's. So may the line-up, where the crystals hardly bond."]}, "run_times": ["structure search with the learned potential PET-MAD and D3 (249 atoms): 779 s on 16 vCPUs (AMD EPYC).", "r²SCAN+rVV10 potentials and edges of a bulk crystal in our DFT code (18 atoms): 8 s on 16 vCPUs (AMD EPYC).", "HSE06 band edges of a bulk crystal in our DFT code (18 atoms): 14 s on 16 vCPUs (AMD EPYC).", "r²SCAN+rVV10 relaxation of a slab in our DFT code, 3 runs (105 to 249 atoms): 86 to 691 s each on 16 vCPUs (Intel Xeon).", "r²SCAN+rVV10 single point of a slab in our DFT code, 3 runs (105 to 249 atoms): 77 to 931 s each on 16 vCPUs (Intel Xeon)."]}